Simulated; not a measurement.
{"subject": "The ideal tensile strength of the Σ9 (221)[1-10] symmetric tilt boundary of NiAl (CsCl type), with Zr in place of Al", "series": ["Tensile strength of the Σ9 (221)[1-10] symmetric tilt boundary of NiAl (CsCl type) with guests, at 4.1 atoms per nm²", "Tensile strength of grain boundaries of NiAl (CsCl type) with Zr in place of Al"], "method": "Plane-wave PAW DFT in VASP 6.6.1 (our patched build, which its runs name), at 0 K, without vibrations or spin–orbit coupling. A periodic bicrystal is stretched along its boundaries' normal, with its width held at the bulk's and no shear strain, and its atoms are relaxed at each step. The strength is the highest normal stress on that path. r²SCAN, PBEsol and RPBE each have a path of their own, on their own lattice and with their own random shaking. The cell is too small for a crack or a dislocation to start locally, so this is an ideal strength, far above a real one. The cell has 56 sites, is 4.0 Å across at its narrowest, and has two equivalent boundaries about 14 Å apart. Their starting form was proposed by a search on potentials, relaxed by DFT in our DFT code, and scaled to VASP's lattice. Strains count from that clean cell's height. Each boundary has one Zr atom for every 0.25 nm², started at the site that was lowest for it in a wider cell, though another may be lower at this coverage. Whether so much would gather there isn't tested. A large guest's path starts compressed, and that of a small one on a site may start stretched. The clean boundary is pulled in the same cell, which may be wider than its smallest repeat, and so weaker. The steps are of 3% strain, until the stress has fallen by a fifth, or for three steps after its highest. Two more, of 1.5% and 0.75%, then start from the highest point so far. Each step's start is shaken by 0.02 Å, and relaxed without symmetry, by an optimiser of ours, to 0.008 eV/Å, or until its stress is 30% under the highest. So a stress that is marked as not fully relaxed shows only where we stopped, and might have fallen to nothing. No test for saddles follows, and the highest point usually lies slightly past an instability. The datasets are Al, Ni and Zr_sv, the cutoff is 450 eV, and the Gaussian smearing is 0.15 eV. The bicrystal's mesh is 7×5×1. Stresses are corrected for the basis's own (Pulay) stress, which was found from the bulk's energies, and is +0.1 GPa in r²SCAN. The k-points that are listed for the lattice's runs are counted before the crystal's symmetry reduced them. The paths have no spin. r²SCAN's highest point is also solved from a start with parallel moments on its transition metals, though a rough first run in PBEsol can remove weak ones.", "known_errors": "In our tests, other shaking and a finer k-mesh changed 15 strengths of six boundaries by a median 2%, but one by over 10% (Cu with Bi), and moved Cu's stresses before the peak by up to 9% of its strength, and Al's by about 5%. Merely rerunning an Ir boundary that rearranges changed its strength by up to 12%. Doubling the cell's narrow side lowered the strength of Mo's Σ5 (310) by 11%, and made the Σ3 (111) of Mo and W give way sooner too, but didn't change that of NiAl's Σ5 (310). A second code, our DFT code, with the unstretched cell's height and shear relaxed, gave seven r²SCAN strengths from 5% lower to 0.5% higher. ", "lab_check": "Guests' effects on this strength in compounds have no lab check.", "doubts": ["Some of these results are doubtful; see the notes after them."], "the_clean_boundary": {"strain_percent_and_stress_GPa": {"r²SCAN": [[0.0, 0.0], [3.0, 6.9], [6.0, 12.3], [9.0, 16.6], [12.0, 19.6], [15.0, 21.3], [18.0, 22.2], [19.5, 22.4], [20.25, 22.6], [21.0, 15.5, "not fully relaxed"]], "PBEsol": [[0.0, -0.1], [3.0, 6.6], [6.0, 12.0], [9.0, 16.1], [12.0, 18.9], [15.0, 20.4], [18.0, 21.4], [21.0, 22.1], [22.5, 22.3], [23.25, 15.2, "not fully relaxed"], [24.0, 14.8, "not fully relaxed"]], "RPBE": [[0.0, -0.2], [3.0, 5.5], [6.0, 10.1], [9.0, 13.6], [12.0, 16.0], [15.0, 17.3], [18.0, 18.1], [21.0, 18.5], [21.75, 12.8, "not fully relaxed"], [22.5, 12.8, "not fully relaxed"], [24.0, 12.1, "not fully relaxed"]]}, "strength_GPa": {"r²SCAN": 22.6, "PBEsol": 22.3, "RPBE": 18.5}, "r²SCAN_at_the_highest_stress": {"mean_sideways_stress_GPa": 14.4, "shear_stress_on_the_plane_GPa": 0.0}, "r²SCAN_structures": {"most_stretched_bond": {"atoms": "Al–Ni", "length_A": {"at_0_percent": 2.55, "at_the_highest_stress": 3.64}, "its_nearer_atom_from_a_boundary_A": 1.6}, "roomiest_hole": {"at_0_percent": {"radius_to_the_nearest_nucleus_A": 2.1, "that_atom's_first_distance_from_a_boundary_A": 2}, "at_the_highest_stress": {"radius_to_the_nearest_nucleus_A": 2.3, "that_atom's_first_distance_from_a_boundary_A": 3}, "at_21_percent_not_fully_relaxed": {"radius_to_the_nearest_nucleus_A": 2.8, "that_atom's_first_distance_from_a_boundary_A": 0}}, "largest_sideways_slip_between_neighbours_A": {"at_the_highest_stress": 0.5, "at_21_percent_not_fully_relaxed": 1.4}}}, "the_boundary_with_Zr": {"strain_percent_and_stress_GPa": {"r²SCAN": [[0.0, -4.2], [3.0, 3.5], [6.0, 9.7], [9.0, 14.3], [12.0, 17.6], [15.0, 19.5], [18.0, 20.7], [21.0, 21.8], [22.5, 21.9], [23.25, 13.6, "not fully relaxed"], [24.0, 13.9, "not fully relaxed"]], "PBEsol": [[0.0, -3.7], [3.0, 3.9], [6.0, 9.9], [9.0, 14.3], [12.0, 17.2], [15.0, 18.9], [18.0, 20.2], [21.0, 21.1], [24.0, 21.9], [24.75, 22.0], [25.5, 13.9, "not fully relaxed"], [27.0, 13.6, "not fully relaxed"]], "RPBE": [[0.0, -3.3], [3.0, 3.2], [6.0, 8.4], [9.0, 12.2], [12.0, 14.6], [15.0, 16.0], [18.0, 17.0], [21.0, 17.9], [24.0, 18.5], [25.5, 18.7], [26.25, 12.8, "not fully relaxed"], [27.0, 12.6, "not fully relaxed"]]}, "last_stress_before_it_first_gave_way_GPa": {"r²SCAN": 19.5}, "strength_GPa": {"r²SCAN": 21.9, "PBEsol": 22.0, "RPBE": 18.7}, "r²SCAN_at_the_highest_stress": {"mean_sideways_stress_GPa": 13.0, "shear_stress_on_the_plane_GPa": 0.0}, "r²SCAN_structures": {"most_stretched_bond": {"atoms": "Al–Ni", "length_A": {"at_0_percent": 2.41, "at_the_highest_stress": 4.38}, "its_nearer_atom_from_a_boundary_A": 0.3}, "roomiest_hole": {"at_0_percent": {"radius_to_the_nearest_nucleus_A": 2.1, "that_atom's_first_distance_from_a_boundary_A": 0}, "at_the_highest_stress": {"radius_to_the_nearest_nucleus_A": 2.4, "that_atom's_first_distance_from_a_boundary_A": 1}, "at_24_percent_not_fully_relaxed": {"radius_to_the_nearest_nucleus_A": 3.0, "that_atom's_first_distance_from_a_boundary_A": 0}}, "largest_sideways_slip_between_neighbours_A": {"at_the_highest_stress": 0.8, "at_24_percent_not_fully_relaxed": 0.8}}}, "result": {"strength_GPa": {"r²SCAN": 21.9, "PBEsol": 22.0, "RPBE": 18.7}, "change_from_the_clean_boundary_percent": {"r²SCAN": -3.1, "PBEsol": -1.4, "RPBE": 1.1}, "agreement": "The methods span 15% of the highest strength. In r²SCAN, PBEsol and RPBE it's within 10% of the clean boundary, which is too close to tell. In r²SCAN a boundary rearranged before its highest stress, so that comparison is less sure."}, "structure": {"about": "The bicrystal at its highest stress, relaxed in r²SCAN, in Cartesian Å. Its boundaries began near 0.5 and 0.0 of its height.", "cell": [[4.048, 0.0, 0.0], [2.024, 6.071, 0.0], [0.0, 0.0, 33.948]], "atoms": ["Al 4.05 3.56 -0.25", "Ni 4.05 1.45 1.10", "Ni 2.03 -0.21 1.10", "Al 2.04 5.89 3.19", "Ni 4.06 4.39 4.05", "Ni 4.06 1.85 4.92", "Al 2.03 0.47 5.46", "Ni 2.03 5.20 5.99", "Al 4.06 3.81 6.48", "Ni 2.03 2.46 7.10", "Al 4.06 1.11 7.54", "Ni 4.06 5.84 8.04", "Al 2.03 4.51 8.61", "Ni 4.06 3.14 9.01", "Al 2.03 1.83 9.67", "Ni 4.06 0.47 10.18", "Al 4.06 5.15 10.64", "Ni 2.03 3.90 11.37", "Al 4.06 2.50 11.72", "Ni 2.03 1.06 12.16", "Al 2.03 6.14 13.39", "Ni 4.06 4.62 13.19", "Al 2.03 3.10 13.77", "Ni 4.06 2.41 15.02", "Ni 2.03 0.69 14.97", "Al 4.06 4.48 16.39", "Al 2.03 6.54 16.54", "Al 2.03 2.52 16.72", "Ni 2.03 4.63 18.08", "Ni 4.06 6.29 18.08", "Al 4.05 0.19 20.17", "Ni 2.03 1.69 21.02", "Ni 2.03 4.23 21.90", "Al 4.05 5.61 22.44", "Ni 4.05 0.88 22.97", "Al 2.03 2.27 23.46", "Ni 4.05 3.62 24.08", "Al 2.03 4.97 24.52", "Ni 2.03 0.24 25.02", "Al 4.05 1.57 25.59", "Ni 2.03 2.94 25.99", "Al 4.05 4.25 26.65", "Ni 2.03 5.61 27.16", "Al 2.03 0.93 27.62", "Ni 4.05 2.18 28.35", "Al 2.03 3.58 28.69", "Ni 4.05 5.02 29.13", "Al 4.05 -0.06 30.36", "Ni 2.03 1.46 30.17", "Al 4.05 2.98 30.74", "Ni 2.03 3.67 31.99", "Ni 4.05 5.39 31.94", "Al 2.03 1.60 33.36", "Al 4.05 -0.46 33.51", "Zr 4.05 3.63 20.01", "Zr 2.04 2.45 3.03"]}, "notes_on_the_results": {"doubts": ["Of its clean, unstrained form in our DFT code: few or none of the search's random starts led straight to this form, so a lower one may well exist.", "In r²SCAN, the boundary with Zr gave way in part before its highest stress, so that is a rearranged structure's, and may depend much on the steps and the shaking."]}, "run_times": ["r²SCAN stresses of the perfect crystal, for its lattice, in VASP (2 atoms): 147 s on 16 vCPUs (AMD EPYC).", "PBEsol stresses of the perfect crystal, for its lattice, in VASP (2 atoms): 54 s on 16 vCPUs (AMD EPYC).", "RPBE stresses of the perfect crystal, for its lattice, in VASP (2 atoms): 96 s on 16 vCPUs (AMD EPYC).", "r²SCAN relaxation in VASP, 21 runs (56 atoms): 1,411 to 9,272 s each on 32 vCPUs (AMD EPYC, Intel Xeon).", "r²SCAN single point from other starting moments in VASP, 2 runs (56 atoms): 1,490 to 2,341 s each on 32 vCPUs (AMD EPYC).", "PBEsol relaxation in VASP, 23 runs (56 atoms): 686 to 3,461 s each on 32 vCPUs (AMD EPYC, Intel Xeon).", "RPBE relaxation in VASP, 23 runs (56 atoms): 810 to 4,746 s each on 32 vCPUs (AMD EPYC, Intel Xeon)."]}